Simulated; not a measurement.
{"series": "Wet etching by HF with HCl, with 3 further water molecules: Si–OSiH₃, with OH or CH₃ on the centre", "what_changes": "the number of CH₃ groups on the centre", "about": "These values are gathered from the members' own records, and the series may have further members that aren't given here. A pair of members is compared in the methods that have both. The methods disagree on it if two put it in opposite orders, each by more than any stated margin, and it's otherwise too close to tell if one is within that margin. Signs are counted likewise. A percentage is null where the mean size is within the margin. Agreement between methods doesn't show that they're right.", "quantities": [{"quantity": "the free-energy barrier at 25 °C, in kJ/mol, as the largest rise from the separate reactants, their complex or an intermediate", "methods_and_checks": ["Each cluster is a free molecule, whose name gives the bond that breaks after a dash, or as atoms 1 and 2 of its SMILES, and one step's rate isn't a film's etch rate. The functionals' values are def2-TZVPD single points by PySCF 2.15.1, in SMD water unless another continuum is named, on B3LYP-D4's structures, which a learned potential proposed, and with B3LYP-D4's vibrations. Any CCSD(T) is Psi4 1.11's DLPNO, with MP2's correction to the basis limit and ωB97M-V's solvation. The separate reactants are the cluster alone, and the etchant with its waters, each at 1 mol/L but for water, which is pure. Every method's barrier is along the path whose top is the lowest found by ωB97M-V, though it may start from a minimum beside that path, and every method's highest free energy is on that same path, which needn't be the lowest by the other methods. These calculations missed their check against measurements. ωB97M-V's barriers are 13 kJ/mol (17%) off on average for molecules in water, and order 49 of 53 clearly different pairs rightly, but its differences are about as far off as the measured ones are large. Against films' etch rates it's 27 kJ/mol (30%) off for Si, Ge and their compounds, and 44 (54%) too low for metals' oxides. It orders only 24 of 35 clear pairs of films rightly, and wrongly makes nitride faster than silica in dilute HF, and Ge slower than Si in H₂O₂.", "The etchant's parts start together, and the cost of bringing them together from a dilute bath is left out."], "members": [{"member": "Si(OH)₃–OSiH₃", "note": "Associative. Its zero leaves out the coming together of Cl⁻, H₃O⁺ and HF from a dilute bath, whose free energy is +45 kJ/mol by ωB97M-V at 1 mol/L, from three waters round each.", "ωB97M-V": 57.0, "PBE0-D3(BJ)": 60.2, "r²SCAN-D4": 54.0, "LC-ωPBE-D3(BJ)": 61.8, "CCSD(T)": 61.8, "ωB97M-V in C-PCM": 63.8}, {"member": "Si(CH₃)(OH)₂–OSiH₃", "note": "Associative. Its zero leaves out the coming together of Cl⁻, H₃O⁺ and HF from a dilute bath, whose free energy is +45 kJ/mol by ωB97M-V at 1 mol/L, from three waters round each.", "ωB97M-V": 57.8, "PBE0-D3(BJ)": 64.7, "r²SCAN-D4": 59.4, "LC-ωPBE-D3(BJ)": 63.7, "ωB97M-V in C-PCM": 59.8}, {"member": "Si(CH₃)₂(OH)–OSiH₃", "note": "Associative. Its zero leaves out the coming together of Cl⁻, H₃O⁺ and HF from a dilute bath, whose free energy is +45 kJ/mol by ωB97M-V at 1 mol/L, from three waters round each.", "ωB97M-V": 59.1, "PBE0-D3(BJ)": 70.8, "r²SCAN-D4": 65.8, "LC-ωPBE-D3(BJ)": 65.0, "ωB97M-V in C-PCM": 65.2}, {"member": "Si(CH₃)₃–OSiH₃", "note": "Direct. Its zero leaves out the coming together of Cl⁻, H₃O⁺ and HF from a dilute bath, whose free energy is +45 kJ/mol by ωB97M-V at 1 mol/L, from three waters round each.", "ωB97M-V": 79.8, "PBE0-D3(BJ)": 87.4, "r²SCAN-D4": 86.6, "LC-ωPBE-D3(BJ)": 84.3, "ωB97M-V in C-PCM": 80.8}], "agreement": {"margin": 4.0, "all methods": {"on_each_member's_sign": {"agree": 4, "disagree": 0}, "on_each_pair's_order": {"agree": 3, "disagree": 0, "too_close_to_tell": 3}}, "PBE0-D3(BJ) against ωB97M-V": {"on_each_member's_sign": {"agree": 4, "disagree": 0}, "on_each_pair's_order": {"agree": 3, "disagree": 0, "too_close_to_tell": 3}, "mean_difference": 7.35, "mean_absolute_difference_as_percent_of_the_mean_size": 11.6, "mean_absolute_difference_in_changes_between_members_as_percent_of_their_mean_size": 37.6}, "r²SCAN-D4 against ωB97M-V": {"on_each_member's_sign": {"agree": 4, "disagree": 0}, "on_each_pair's_order": {"agree": 3, "disagree": 0, "too_close_to_tell": 3}, "mean_difference": 3.02, "mean_absolute_difference_as_percent_of_the_mean_size": 7.1, "mean_absolute_difference_in_changes_between_members_as_percent_of_their_mean_size": 49.5}, "LC-ωPBE-D3(BJ) against ωB97M-V": {"on_each_member's_sign": {"agree": 4, "disagree": 0}, "on_each_pair's_order": {"agree": 3, "disagree": 0, "too_close_to_tell": 3}, "mean_difference": 5.28, "mean_absolute_difference_as_percent_of_the_mean_size": 8.3, "mean_absolute_difference_in_changes_between_members_as_percent_of_their_mean_size": 7.6}, "ωB97M-V in C-PCM against ωB97M-V": {"on_each_member's_sign": {"agree": 4, "disagree": 0}, "on_each_pair's_order": {"agree": 3, "disagree": 0, "too_close_to_tell": 3}, "mean_difference": 3.97, "mean_absolute_difference_as_percent_of_the_mean_size": 6.3, "mean_absolute_difference_in_changes_between_members_as_percent_of_their_mean_size": 30.8}}}, {"quantity": "the path's highest free energy above the separate reactants at 25 °C, in kJ/mol", "methods_and_checks": ["Each cluster is a free molecule, whose name gives the bond that breaks after a dash, or as atoms 1 and 2 of its SMILES, and one step's rate isn't a film's etch rate. The functionals' values are def2-TZVPD single points by PySCF 2.15.1, in SMD water unless another continuum is named, on B3LYP-D4's structures, which a learned potential proposed, and with B3LYP-D4's vibrations. Any CCSD(T) is Psi4 1.11's DLPNO, with MP2's correction to the basis limit and ωB97M-V's solvation. The separate reactants are the cluster alone, and the etchant with its waters, each at 1 mol/L but for water, which is pure. Every method's barrier is along the path whose top is the lowest found by ωB97M-V, though it may start from a minimum beside that path, and every method's highest free energy is on that same path, which needn't be the lowest by the other methods. These calculations missed their check against measurements. ωB97M-V's barriers are 13 kJ/mol (17%) off on average for molecules in water, and order 49 of 53 clearly different pairs rightly, but its differences are about as far off as the measured ones are large. Against films' etch rates it's 27 kJ/mol (30%) off for Si, Ge and their compounds, and 44 (54%) too low for metals' oxides. It orders only 24 of 35 clear pairs of films rightly, and wrongly makes nitride faster than silica in dilute HF, and Ge slower than Si in H₂O₂.", "The etchant's parts start together, and the cost of bringing them together from a dilute bath is left out."], "members": [{"member": "Si(OH)₃–OSiH₃", "ωB97M-V": 57.0, "PBE0-D3(BJ)": 60.2, "r²SCAN-D4": 54.0, "LC-ωPBE-D3(BJ)": 61.8, "CCSD(T)": 61.8, "ωB97M-V in C-PCM": 63.8}, {"member": "Si(CH₃)(OH)₂–OSiH₃", "ωB97M-V": 57.8, "PBE0-D3(BJ)": 64.7, "r²SCAN-D4": 59.4, "LC-ωPBE-D3(BJ)": 63.7, "ωB97M-V in C-PCM": 59.8}, {"member": "Si(CH₃)₂(OH)–OSiH₃", "ωB97M-V": 59.1, "PBE0-D3(BJ)": 70.8, "r²SCAN-D4": 65.8, "LC-ωPBE-D3(BJ)": 65.0, "ωB97M-V in C-PCM": 65.2}, {"member": "Si(CH₃)₃–OSiH₃", "ωB97M-V": 79.8, "PBE0-D3(BJ)": 87.4, "r²SCAN-D4": 86.6, "LC-ωPBE-D3(BJ)": 84.3, "ωB97M-V in C-PCM": 80.8}], "agreement": {"margin": 4.0, "all methods": {"on_each_member's_sign": {"agree": 4, "disagree": 0}, "on_each_pair's_order": {"agree": 3, "disagree": 0, "too_close_to_tell": 3}}, "PBE0-D3(BJ) against ωB97M-V": {"on_each_member's_sign": {"agree": 4, "disagree": 0}, "on_each_pair's_order": {"agree": 3, "disagree": 0, "too_close_to_tell": 3}, "mean_difference": 7.35, "mean_absolute_difference_as_percent_of_the_mean_size": 11.6, "mean_absolute_difference_in_changes_between_members_as_percent_of_their_mean_size": 37.6}, "r²SCAN-D4 against ωB97M-V": {"on_each_member's_sign": {"agree": 4, "disagree": 0}, "on_each_pair's_order": {"agree": 3, "disagree": 0, "too_close_to_tell": 3}, "mean_difference": 3.02, "mean_absolute_difference_as_percent_of_the_mean_size": 7.1, "mean_absolute_difference_in_changes_between_members_as_percent_of_their_mean_size": 49.5}, "LC-ωPBE-D3(BJ) against ωB97M-V": {"on_each_member's_sign": {"agree": 4, "disagree": 0}, "on_each_pair's_order": {"agree": 3, "disagree": 0, "too_close_to_tell": 3}, "mean_difference": 5.28, "mean_absolute_difference_as_percent_of_the_mean_size": 8.3, "mean_absolute_difference_in_changes_between_members_as_percent_of_their_mean_size": 7.6}, "ωB97M-V in C-PCM against ωB97M-V": {"on_each_member's_sign": {"agree": 4, "disagree": 0}, "on_each_pair's_order": {"agree": 3, "disagree": 0, "too_close_to_tell": 3}, "mean_difference": 3.97, "mean_absolute_difference_as_percent_of_the_mean_size": 6.3, "mean_absolute_difference_in_changes_between_members_as_percent_of_their_mean_size": 30.8}}}]}